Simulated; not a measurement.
{"material": "P-31c Ti₃O(10-10) on F-43m ZnS(110)", "family": "metals on semiconductors and insulators", "design": {"substrate": "ZnS", "film": "Ti3O", "fit": 1}, "method": "One abrupt interface between two stoichiometric slabs in vacuum, at 0 K, with the film strained to the substrate. Indices are on the axes of each space group's standard setting. Each crystal was relaxed beforehand in r²SCAN+rVV10 in VASP. The learned potential PET-MAD ranked its faces and endings, and with D3 chose the arrangement, and but for magnetic metals and some other magnets set the film's thinning and inner displacements and each slab's far face, which DFT holds as they are. r²SCAN+rVV10 in our DFT code (PAW, 480 eV, dipole correction) relaxed up to 6 Å on each side of the interface, and the same atoms of each slab alone, for up to three pairs of endings. The values are those of the pair with the highest work of separation less the cost of its two cuts, which is the potential's less what the bare slabs gain in DFT. Band edges are those of the unstrained bulk crystals in HSE06, plus any spin–orbit shift from r²SCAN in VASP, lined up by the atoms' potentials in each slab's middle, and followed to the interface along any field there.", "check_against_measurements": {"summary": "The barriers were compared with published measurements on 249 pairs, whatever face was measured and with a pair's two barriers related by its measured gap, and were 0.45 eV off for electrons and 0.53 for holes (root mean square), with the largest misses on wide gaps. Their differences between two substrates under one metal beat predicting none, though for electrons only narrowly without the gaps of over 5 eV, but those between two metals on one substrate didn't: they were 0.44 eV off against 0.38, though 70% of those measured at 0.2 eV or more had the right sign. The works were compared with those of 62 pairs, mostly from liquid drops on ceramics or glass and then raised by 28% (the median by which the solid metals' calculated surface energies exceed their liquids' measured surface tensions), and were 0.76 J/m² too high on average, most of all on nitrides, SiC and diamond, and their differences were worse than predicting none (1.04 against 0.54 J/m²). The dipole is unchecked. Where two metals' barriers were calculated to differ by 0.65 eV or more, the measured difference was typically a third of that, so a ranking of metals is the calculation's, and may not hold in real contacts. The 25 electron barriers that were calculated at 0.6 eV or less, with 1.5 eV or more for holes, were 0.5 eV too low on average. About a fifth of the library was added after this comparison: most of its magnets, ordered alloys and semimetals, every crystal of over 24 atoms, and those with Pr, Nd or a noble gas. Eleven electron barriers with those metals, seven of them Cr's, were then 0.77 eV off, or 0.43 without Cr on BN, which was 2.2 eV too low. Three more were stopped unfinished.", "properties": {"electron barrier": {"bar": "missed, with an error in a change of substrate of 0.63 eV, against a bar of 0.40 and 1.31 for predicting no change", "least_change_taken_as_resolved": "0.65 eV"}, "hole barrier": {"bar": "missed, with an error in a change of substrate of 0.80 eV, against a bar of 0.40 and 1.71 for predicting no change", "least_change_taken_as_resolved": "0.8 eV"}}, "failed": {"a barrier's change between two metals on one substrate": "an error of 0.44 eV, against a bar of 0.40 and 0.38 for predicting no change", "work of separation": "an error in a change of 1.04 J/m², against a bar of 0.45 and 0.54 for predicting no change"}}, "warnings": ["Nothing tests whether the two crystals would react, or whether this interface could be grown. Other faces, endings or oxygen contents can give very different values."], "caution": "Some of these results are doubtful; see the notes after them.", "substrate": {"formula": "ZnS", "space_group": "F-43m", "lattice_lengths_A": [5.37, 5.37, 5.37], "face": "(110)", "cells_in_the_ending": 1, "outer_planes_before_relaxing": "ZnS, ZnS at 1.9 Å", "hse06_gap_eV": 3.4, "r2scan_rvv10_gap_without_spin_orbit_coupling_eV": 2.7, "spin_orbit_coupling_included": true, "bare_ionisation_energy_eV": 6.79, "bare_electron_affinity_eV": 3.39}, "film": {"formula": "Ti3O", "space_group": "P-31c", "lattice_lengths_A": [5.127, 5.127, 9.462], "face": "(10-10)", "cells_in_the_ending": 1, "outer_planes_before_relaxing": "Ti₄O, Ti₄O₂ at 1.5 Å, Ti₄O at 3.0 Å", "note": "The lattice lengths are the unstrained crystal's, and the bare levels the strained film's.", "bare_work_function_eV": 3.32}, "fit": "2 cells of Ti₃O(10-10) on 5 of ZnS(110), with [1-210] along [001], in 102.0 Å² and 196 atoms; the film is strained by +4.8% and +0.3% in the plane and −1.7% along its normal", "values": {"electron_barrier_eV": 1.39, "hole_barrier_eV": 2.01, "work_of_separation_J_per_m2": 2.29, "shortest_distance_across_A": 2.28, "interface_dipole_eV": -1.46}, "standard_errors": {}, "definitions": {"electron_barrier_eV": "The substrate's conduction edge less the Fermi level.", "hole_barrier_eV": "The Fermi level less the substrate's valence edge.", "work_of_separation_J_per_m2": "The energy to part the interface into two relaxed slabs, with the film still strained.", "shortest_distance_across_A": "The shortest distance between an atom of the substrate and one of the film.", "interface_dipole_eV": "How far joining raises the film's levels against the substrate's, from where a common vacuum level puts them."}, "search": ["the learned potential PET-MAD, with D3's dispersion, relaxed 32 placings, and has a work of separation of 2.42 J/m² for this one", "ZnS ends, before relaxing and in one cell of its face, in ZnS, ZnS at 1.9 Å", "Ti₃O ends, before relaxing and in one cell of its face, in Ti₄O, Ti₄O₂ at 1.5 Å, Ti₄O at 3.0 Å"], "other_endings": [], "bonding": "shortest distance across 2.28 Å (Ti–S, the film's atom first); contacts within 1.17 times their covalent radii and 0.7 Å of both atoms' shortest: Ti–S 11.8 per nm² at 2.28–2.83 Å, Ti–Zn 21.6 per nm² at 2.47–3.13 Å", "structure": {"cell_A": [[0.0, 5.37, 0.0], [-18.987, 0.0, 0.0], [0.0, 0.0, 44.8]], "symbols": "Zn S Zn S Zn S Zn S Zn S Zn S Zn S Zn S Zn S Zn S Zn S Zn S Zn S Zn S Zn S Zn S Zn S Zn S Zn S Zn S Zn S Zn S Zn S Zn S Zn S Zn S Zn S Zn S Zn S Zn S Zn S Zn S Zn S Zn S Zn S Zn S Zn S Zn S Zn S Zn S Zn S Zn S Zn S Zn S Zn S Zn S Zn S Zn S Zn S Zn S Ti Ti O Ti Ti Ti Ti O O Ti Ti Ti Ti O Ti Ti Ti Ti O Ti Ti Ti Ti O O Ti Ti Ti Ti O Ti Ti Ti Ti O Ti Ti Ti Ti O O Ti Ti Ti Ti O Ti Ti Ti Ti O Ti Ti Ti Ti O O Ti Ti Ti Ti O Ti Ti Ti Ti O Ti Ti Ti Ti O O Ti Ti Ti Ti O Ti Ti Ti Ti O Ti Ti Ti Ti O O Ti Ti Ti Ti O Ti Ti", "substrate_atoms": 100, "positions_from_the_learned_potential_A": [[-13.29, 3.07, 7.8], [-11.39, 4.12, 7.24], [-15.19, 5.37, 9.18], [-13.29, 1.34, 9.28], [-13.29, 2.7, 11.18], [-15.19, 4.05, 11.13], [-11.39, 5.37, 13.05], [-13.29, 1.34, 13.05], [-13.29, 2.69, 14.95], [-11.39, 4.03, 14.95], [-15.19, 0.0, 16.85], [-13.29, 1.34, 16.85], [-13.29, 2.69, 18.75], [-15.19, 4.03, 18.75], [-15.22, 0.08, 20.6], [-13.27, 1.34, 20.61], [-13.27, 2.92, 22.26], [-15.28, 4.11, 22.49], [-14.7, 4.9, 24.57], [-13.73, 1.63, 24.14], [-9.5, 3.07, 7.8], [-7.6, 4.12, 7.24], [-11.39, 5.37, 9.18], [-9.49, 1.34, 9.28], [-9.49, 2.7, 11.18], [-11.39, 4.05, 11.13], [-7.6, 5.37, 13.05], [-9.49, 1.34, 13.05], [-9.49, 2.69, 14.95], [-7.6, 4.03, 14.95], [-11.39, 0.0, 16.85], [-9.49, 1.34, 16.85], [-9.49, 2.69, 18.75], [-11.39, 4.03, 18.75], [-11.33, 0.03, 20.64], [-9.42, 1.3, 20.59], [-9.36, 2.77, 22.33], [-11.29, 4.07, 22.56], [-12.7, 3.49, 25.38], [-9.22, 1.37, 24.23], [-5.7, 3.07, 7.8], [-3.8, 4.12, 7.24], [-7.59, 5.37, 9.18], [-5.7, 1.34, 9.28], [-5.7, 2.7, 11.18], [-7.59, 4.05, 11.13], [-3.8, 5.37, 13.05], [-5.7, 1.34, 13.05], [-5.7, 2.69, 14.95], [-3.8, 4.03, 14.95], [-7.6, 0.0, 16.85], [-5.7, 1.34, 16.85], [-5.7, 2.69, 18.75], [-7.6, 4.03, 18.75], [-7.54, 5.25, 20.75], [-5.7, 1.29, 20.67], [-5.75, 2.56, 22.59], [-7.52, 4.02, 22.71], [-10.56, 4.82, 24.84], [-5.56, 0.84, 24.53], [-1.9, 3.07, 7.8], [-0.0, 4.12, 7.24], [-3.8, 5.37, 9.18], [-1.9, 1.34, 9.28], [-1.9, 2.7, 11.18], [-3.8, 4.05, 11.13], [-0.0, 5.37, 13.05], [-1.9, 1.34, 13.05], [-1.9, 2.69, 14.95], [-0.0, 4.03, 14.95], [-3.8, 0.0, 16.85], [-1.9, 1.34, 16.85], [-1.9, 2.69, 18.75], [-3.8, 4.03, 18.75], [-3.85, 5.29, 20.73], [-1.94, 1.24, 20.54], [-1.91, 2.72, 22.23], [-3.83, 3.87, 22.64], [-3.23, 3.45, 25.0], [-2.01, 1.31, 24.14], [-17.09, 3.07, 7.8], [-15.19, 4.12, 7.24], [-18.99, 5.37, 9.18], [-17.09, 1.34, 9.28], [-17.09, 2.7, 11.18], [-18.99, 4.05, 11.13], [-15.19, 5.37, 13.05], [-17.09, 1.34, 13.05], [-17.09, 2.69, 14.95], [-15.19, 4.03, 14.95], [0.0, 0.0, 16.85], [-17.09, 1.34, 16.85], [-17.09, 2.69, 18.75], [0.0, 4.03, 18.75], [-0.0, 0.01, 20.64], [-17.12, 1.39, 20.69], [-17.2, 2.78, 22.53], [-0.1, 4.1, 22.56], [-0.77, 4.7, 24.81], [-17.53, 1.83, 24.67], [-8.06, 0.26, 37.56], [-5.56, 2.1, 37.56], [-11.56, 3.87, 37.56], [-10.41, 2.27, 37.55], [-12.71, 0.11, 37.54], [-10.27, 4.83, 36.25], [-12.84, 2.93, 36.25], [-6.81, 1.19, 36.25], [-11.56, 1.19, 36.25], [-8.05, 2.97, 36.18], [-5.57, 4.77, 36.18], [-8.02, 0.29, 34.74], [-5.6, 2.08, 34.74], [-6.81, 3.87, 34.74], [-10.29, 1.98, 34.74], [-12.82, 0.4, 34.75], [-8.09, 3.08, 33.3], [-5.53, 4.66, 33.3], [-11.55, 1.19, 33.3], [-10.31, 4.76, 33.31], [-12.8, 2.98, 33.31], [-10.31, 2.09, 31.88], [-12.8, 0.29, 31.88], [-6.81, 3.87, 31.86], [-11.56, 3.87, 31.87], [-8.05, 0.29, 31.85], [-5.56, 2.09, 31.85], [-8.04, 2.96, 30.44], [-5.58, 4.77, 30.35], [-6.82, 1.19, 30.41], [-10.24, 4.67, 30.43], [-12.85, 3.07, 30.49], [-8.1, 0.47, 28.89], [-5.56, 2.03, 28.97], [-11.54, 3.92, 29.04], [-10.34, 2.12, 29.02], [-12.77, 0.3, 29.06], [-10.39, 4.8, 27.52], [-12.82, 2.93, 27.8], [-6.86, 1.3, 27.37], [-11.56, 1.24, 27.62], [-8.12, 3.11, 27.56], [-5.58, 4.95, 27.44], [-7.94, 0.22, 25.9], [-5.71, 2.45, 26.14], [-6.87, 3.96, 26.19], [-10.35, 2.06, 26.16], [-12.83, 0.66, 26.14], [-17.55, 0.26, 37.56], [-15.06, 2.1, 37.56], [-2.06, 3.87, 37.56], [-0.92, 2.27, 37.55], [-3.22, 0.11, 37.54], [-0.78, 4.83, 36.25], [-3.34, 2.93, 36.25], [-16.31, 1.19, 36.25], [-2.06, 1.19, 36.25], [-17.55, 2.97, 36.18], [-15.07, 4.77, 36.18], [-17.51, 0.29, 34.74], [-15.1, 2.08, 34.74], [-16.3, 3.87, 34.74], [-0.8, 1.98, 34.74], [-3.33, 0.4, 34.75], [-17.59, 3.08, 33.3], [-15.02, 4.66, 33.3], [-2.06, 1.19, 33.3], [-0.82, 4.76, 33.31], [-3.31, 2.98, 33.31], [-0.81, 2.09, 31.88], [-3.31, 0.29, 31.88], [-16.3, 3.87, 31.86], [-2.06, 3.87, 31.87], [-17.55, 0.29, 31.85], [-15.06, 2.09, 31.85], [-17.56, 2.95, 30.45], [-15.07, 4.71, 30.37], [-16.31, 1.16, 30.44], [-0.8, 4.67, 30.39], [-3.33, 3.1, 30.41], [-17.6, 0.4, 28.97], [-15.05, 1.94, 29.0], [-2.08, 3.92, 28.92], [-0.88, 2.11, 28.91], [-3.29, 0.34, 28.92], [-0.83, 4.79, 27.47], [-3.36, 3.05, 27.55], [-16.31, 1.21, 27.48], [-2.08, 1.26, 27.38], [-17.56, 2.99, 27.62], [-14.97, 4.84, 27.43], [-17.4, 0.07, 26.17], [-15.22, 2.2, 26.02], [-16.32, 3.85, 26.31], [-0.72, 2.05, 25.99], [-3.41, 0.63, 25.94]], "relaxed_positions_A": [[-13.29, 3.07, 7.8], [-11.39, 4.12, 7.24], [-15.19, 5.37, 9.18], [-13.29, 1.34, 9.28], [-13.29, 2.7, 11.18], [-15.19, 4.05, 11.13], [-11.39, 5.37, 13.05], [-13.29, 1.34, 13.05], [-13.29, 2.69, 14.95], [-11.39, 4.03, 14.95], [-15.19, 0.0, 16.85], [-13.29, 1.34, 16.85], [-13.29, 2.69, 18.75], [-15.19, 4.03, 18.75], [-15.23, 0.08, 20.61], [-13.27, 1.33, 20.6], [-13.27, 2.92, 22.26], [-15.28, 4.12, 22.51], [-14.68, 4.94, 24.59], [-13.7, 1.64, 24.14], [-9.5, 3.07, 7.8], [-7.6, 4.12, 7.24], [-11.39, 5.37, 9.18], [-9.49, 1.34, 9.28], [-9.49, 2.7, 11.18], [-11.39, 4.05, 11.13], [-7.6, 5.37, 13.05], [-9.49, 1.34, 13.05], [-9.49, 2.69, 14.95], [-7.6, 4.03, 14.95], [-11.39, 0.0, 16.85], [-9.49, 1.34, 16.85], [-9.49, 2.69, 18.75], [-11.39, 4.03, 18.75], [-11.33, 0.03, 20.64], [-9.42, 1.29, 20.59], [-9.35, 2.77, 22.34], [-11.28, 4.07, 22.55], [-12.73, 3.51, 25.43], [-9.23, 1.39, 24.24], [-5.7, 3.07, 7.8], [-3.8, 4.12, 7.24], [-7.59, 5.37, 9.18], [-5.7, 1.34, 9.28], [-5.7, 2.7, 11.18], [-7.59, 4.05, 11.13], [-3.8, 5.37, 13.05], [-5.7, 1.34, 13.05], [-5.7, 2.69, 14.95], [-3.8, 4.03, 14.95], [-7.6, 0.0, 16.85], [-5.7, 1.34, 16.85], [-5.7, 2.69, 18.75], [-7.6, 4.03, 18.75], [-7.53, 5.25, 20.76], [-5.69, 1.29, 20.66], [-5.74, 2.56, 22.6], [-7.51, 4.03, 22.71], [-10.67, 4.9, 24.78], [-5.55, 0.8, 24.56], [-1.9, 3.07, 7.8], [-0.0, 4.12, 7.24], [-3.8, 5.37, 9.18], [-1.9, 1.34, 9.28], [-1.9, 2.7, 11.18], [-3.8, 4.05, 11.13], [0.0, 5.37, 13.05], [-1.9, 1.34, 13.05], [-1.9, 2.69, 14.95], [0.0, 4.03, 14.95], [-3.8, 0.0, 16.85], [-1.9, 1.34, 16.85], [-1.9, 2.69, 18.75], [-3.8, 4.03, 18.75], [-3.85, 5.28, 20.75], [-1.93, 1.25, 20.54], [-1.91, 2.72, 22.25], [-3.83, 3.89, 22.66], [-3.22, 3.44, 25.04], [-2.02, 1.31, 24.13], [-17.09, 3.07, 7.8], [-15.19, 4.12, 7.24], [-18.99, 5.37, 9.18], [-17.09, 1.34, 9.28], [-17.09, 2.7, 11.18], [-18.99, 4.05, 11.13], [-15.19, 5.37, 13.05], [-17.09, 1.34, 13.05], [-17.09, 2.69, 14.95], [-15.19, 4.03, 14.95], [0.0, 0.0, 16.85], [-17.09, 1.34, 16.85], [-17.09, 2.69, 18.75], [0.0, 4.03, 18.75], [0.0, 0.01, 20.65], [-17.12, 1.4, 20.69], [-17.2, 2.78, 22.55], [-0.1, 4.11, 22.59], [-0.8, 4.7, 24.83], [-17.55, 1.83, 24.68], [-8.05, 0.24, 37.57], [-5.56, 2.08, 37.56], [-11.55, 3.85, 37.57], [-10.4, 2.25, 37.55], [-12.71, 0.09, 37.55], [-10.27, 4.8, 36.26], [-12.83, 2.91, 36.25], [-6.81, 1.16, 36.25], [-11.55, 1.17, 36.26], [-8.05, 2.95, 36.18], [-5.57, 4.75, 36.19], [-8.01, 0.27, 34.75], [-5.6, 2.06, 34.75], [-6.8, 3.85, 34.75], [-10.29, 1.96, 34.75], [-12.82, 0.37, 34.75], [-8.09, 3.06, 33.3], [-5.52, 4.64, 33.3], [-11.55, 1.16, 33.3], [-10.31, 4.73, 33.32], [-12.8, 2.96, 33.31], [-10.3, 2.06, 31.88], [-12.8, 0.26, 31.89], [-6.8, 3.85, 31.86], [-11.55, 3.85, 31.88], [-8.05, 0.26, 31.86], [-5.56, 2.06, 31.86], [-8.03, 2.93, 30.46], [-5.6, 4.77, 30.35], [-6.82, 1.17, 30.41], [-10.22, 4.65, 30.43], [-12.85, 3.08, 30.5], [-8.11, 0.47, 28.87], [-5.56, 2.0, 28.93], [-11.53, 3.94, 29.04], [-10.34, 2.13, 29.02], [-12.78, 0.3, 29.08], [-10.41, 4.8, 27.49], [-12.83, 2.93, 27.83], [-6.87, 1.29, 27.35], [-11.56, 1.23, 27.65], [-8.1, 3.16, 27.6], [-5.56, 4.93, 27.43], [-7.95, 0.2, 25.93], [-5.71, 2.46, 26.12], [-6.88, 3.96, 26.19], [-10.34, 2.05, 26.17], [-12.85, 0.71, 26.18], [-17.54, 0.24, 37.57], [-15.05, 2.08, 37.56], [-2.06, 3.85, 37.57], [-0.91, 2.25, 37.55], [-3.21, 0.09, 37.55], [-0.78, 4.8, 36.26], [-3.34, 2.91, 36.25], [-16.3, 1.16, 36.25], [-2.06, 1.17, 36.26], [-17.54, 2.95, 36.18], [-15.06, 4.75, 36.19], [-17.51, 0.27, 34.75], [-15.09, 2.06, 34.75], [-16.3, 3.85, 34.75], [-0.79, 1.96, 34.75], [-3.33, 0.37, 34.75], [-17.58, 3.06, 33.3], [-15.02, 4.64, 33.3], [-2.06, 1.16, 33.3], [-0.81, 4.73, 33.32], [-3.3, 2.96, 33.31], [-0.81, 2.06, 31.88], [-3.3, 0.26, 31.89], [-16.3, 3.85, 31.86], [-2.06, 3.85, 31.88], [-17.54, 0.26, 31.86], [-15.05, 2.06, 31.86], [-17.55, 2.9, 30.46], [-15.09, 4.71, 30.37], [-16.31, 1.14, 30.44], [-0.77, 4.64, 30.41], [-3.36, 3.09, 30.43], [-17.61, 0.41, 28.94], [-15.05, 1.92, 28.98], [-2.08, 3.91, 28.95], [-0.88, 2.11, 28.93], [-3.28, 0.33, 28.96], [-0.84, 4.76, 27.48], [-3.36, 3.04, 27.58], [-16.32, 1.2, 27.46], [-2.08, 1.24, 27.45], [-17.55, 3.03, 27.65], [-14.99, 4.81, 27.43], [-17.4, 0.05, 26.14], [-15.23, 2.19, 26.0], [-16.33, 3.82, 26.3], [-0.76, 2.02, 26.07], [-3.38, 0.65, 25.99]], "largest_force_eV_per_A": 0.038}, "notes_on_the_results": {"known_limit": "The crystals have begun to react or mix, which the values include, where atoms have lost at least half of their shortest bonds to their own crystal and are bonded to the other: 1 Zn of ZnS (from S to Ti) and 2 S of ZnS (from Zn to Ti). Against measurements of liquid metals on crystals with a gap, this method's works of separation did worse than predicting no change. They are those of ideal, clean faces, and can be many times the measured ones, above all on diamond, SiC and nitrides. Our DFT code often warns that a k-mesh, which is shifted off Γ, lacks the crystal's symmetry. For 107 bulk crystals with that warning, the HSE06 gaps were within 0.1 eV of VASP's. Its effect on the slabs is untested.", "warnings": ["The joined cell has rearranged, moving an atom of Zn in ZnS by 3.1 Å, and another search could end elsewhere."]}, "run_times": ["structure search with the learned potential PET-MAD and D3 (196 atoms): 412 s on 16 vCPUs (AMD EPYC).", "r²SCAN+rVV10 potentials and edges of a bulk crystal in our DFT code (2 atoms): 4 s on 16 vCPUs (AMD EPYC).", "HSE06 band edges of a bulk crystal in our DFT code (2 atoms): 9 s on 16 vCPUs (Intel Xeon).", "r²SCAN+rVV10 relaxation of a slab in our DFT code, 3 runs (96 to 196 atoms): 66 to 1,675 s each on 16 vCPUs (Intel Xeon).", "r²SCAN+rVV10 single point of a slab in our DFT code (196 atoms): 264 s on 60 vCPUs (AMD EPYC).", "r²SCAN+rVV10 single point of a slab in our DFT code, 2 runs (96 to 100 atoms): 106 to 116 s each on 16 vCPUs (AMD EPYC)."]}